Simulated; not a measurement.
{"material": "amorphous Si₅₆Ta₂₉Sc₁₅ oxide", "family": "silicate, aluminate and oxynitride glasses", "design": {"Al": 0, "Mg": 0, "Sr": 0, "La": 0, "Y": 0, "Sc": 15, "Ta": 29, "Ti": 0, "nitrogen": 0}, "nominal_atomic_percent": {"Si": 18.24, "Ta": 9.45, "Sc": 4.89, "O": 67.43}, "method": "One small cell of this glass, which a learned potential quenched from the melt. r²SCAN in the DFT code relaxed the atoms without spin, in a cell whose volume the potential had set, and HSE06 was run on the result. A gap lies between a cell's highest filled and lowest empty levels at Γ, so tail and defect states count. The formation energy is from the elements' crystals and O₂ and N₂ molecules, with no correction. The quench is many orders of magnitude faster than any real melt's, and the glass has no hydrogen or pores, so a deposited film may be denser or lighter. This composition may crystallise or unmix when it is really melted.", "check_against_measurements": "None of these values has been checked against measurements.", "atoms_in_the_cell": {"O": 56, "Sc": 4, "Si": 15, "Ta": 8}, "shows_crystalline_order": false, "formation_energy_ev_per_atom": -3.002, "r2scan_gap_ev": 4.306, "hse06_gap_ev": 5.488, "relaxation": {"converged": true, "steps": 9, "energy_change_ev": -0.204, "largest_force_left_ev_per_angstrom": 0.042}, "structure_from_the_learned_potential": {"cubic_cell_side_angstrom": 10.793, "positions_angstrom": {"O": [[10.529, 4.807, 7.751], [1.155, 3.499, 3.196], [0.186, 2.939, 0.832], [3.43, 9.766, 8.281], [9.976, 0.34, 4.609], [2.175, 6.181, 7.089], [3.235, 4.519, 9.05], [9.191, 1.03, 0.345], [8.216, 8.733, 9.551], [1.285, 1.655, 7.743], [9.533, 2.369, 6.205], [9.832, 5.842, 4.959], [7.806, 9.029, 6.97], [0.811, 7.481, 4.647], [8.417, 3.605, 0.35], [7.684, 0.596, 6.065], [5.536, 3.833, 8.057], [1.846, 10.059, 3.635], [0.898, 9.762, 6.424], [2.466, 8.217, 1.726], [4.046, 0.365, 6.261], [5.092, 6.172, 3.424], [3.456, 0.202, 0.862], [4.163, 6.4, 0.943], [6.012, 4.863, 5.901], [7.077, 0.027, 2.73], [4.527, 0.402, 3.639], [2.842, 2.725, 1.333], [7.241, 5.484, 8.84], [2.673, 7.011, 9.511], [4.725, 6.277, 7.879], [9.872, 6.585, 2.374], [5.204, 8.779, 6.428], [6.98, 6.778, 6.932], [8.87, 6.379, 10.631], [5.58, 4.339, 10.573], [5.998, 10.682, 7.991], [3.303, 4.383, 4.464], [5.396, 1.851, 1.444], [6.973, 8.159, 4.535], [2.529, 1.927, 4.838], [4.194, 2.221, 9.925], [1.693, 5.095, 1.159], [7.97, 2.073, 3.996], [5.462, 8.486, 2.163], [8.561, 0.282, 8.576], [9.947, 2.698, 9.192], [0.21, 10.008, 9.561], [6.235, 3.699, 2.976], [10.227, 7.342, 7.362], [1.056, 3.934, 5.838], [6.744, 6.287, 1.366], [0.421, 7.349, 0.205], [9.555, 8.572, 3.954], [5.171, 2.366, 4.819], [9.137, 8.823, 1.112]], "Sc": [[3.53, 9.769, 2.365], [1.602, 10.462, 8.144], [7.517, 8.938, 2.811], [8.496, 7.211, 8.369]], "Si": [[6.678, 8.164, 6.093], [9.651, 2.558, 10.785], [3.206, 6.015, 8.351], [9.768, 7.301, 0.881], [10.166, 7.039, 3.914], [1.473, 3.547, 1.598], [8.811, 1.338, 5.154], [1.976, 3.446, 4.589], [7.528, 10.586, 7.458], [3.978, 1.233, 4.937], [6.054, 5.366, 7.516], [3.953, 1.707, 0.673], [5.311, 6.876, 1.961], [4.652, 10.051, 7.306], [4.624, 3.693, 9.391]], "Ta": [[0.363, 6.052, 6.45], [10.766, 2.919, 7.479], [7.321, 5.09, 10.769], [5.2, 4.507, 4.291], [2.275, 6.814, 0.571], [9.288, 10.145, 10.149], [0.407, 9.627, 4.669], [6.241, 1.652, 3.136]]}}, "structure_relaxed_by_dft": {"cubic_cell_side_angstrom": 10.793, "positions_angstrom": {"O": [[10.445, 4.814, 7.7], [1.153, 3.501, 3.236], [0.216, 2.964, 0.834], [3.438, 9.807, 8.314], [9.993, 0.335, 4.599], [2.118, 6.162, 7.138], [3.241, 4.58, 9.14], [9.221, 1.062, 0.302], [8.171, 8.774, 9.531], [1.274, 1.622, 7.714], [9.502, 2.311, 6.221], [9.848, 5.902, 4.945], [7.789, 9.021, 6.984], [0.804, 7.56, 4.583], [8.458, 3.631, 0.33], [7.665, 0.557, 6.036], [5.504, 3.847, 8.076], [1.864, 10.07, 3.6], [0.972, 9.748, 6.37], [2.488, 8.219, 1.673], [4.039, 0.359, 6.264], [5.115, 6.134, 3.445], [3.435, 0.207, 0.84], [4.161, 6.347, 0.976], [6.082, 4.814, 5.926], [7.084, 10.786, 2.749], [4.557, 0.372, 3.631], [2.852, 2.737, 1.372], [7.198, 5.531, 8.869], [2.74, 7.093, 9.506], [4.689, 6.279, 7.822], [9.873, 6.611, 2.345], [5.195, 8.788, 6.466], [6.962, 6.777, 6.937], [8.863, 6.418, 10.601], [5.633, 4.313, 10.576], [6.002, 10.712, 7.994], [3.31, 4.334, 4.529], [5.389, 1.819, 1.464], [6.942, 8.159, 4.558], [2.526, 1.873, 4.804], [4.174, 2.241, 9.943], [1.708, 5.113, 1.232], [7.967, 2.062, 3.992], [5.446, 8.448, 2.159], [8.594, 0.295, 8.547], [10.017, 2.717, 9.182], [0.179, 9.973, 9.514], [6.226, 3.668, 3.019], [10.198, 7.369, 7.374], [1.056, 3.845, 5.879], [6.755, 6.275, 1.384], [0.439, 7.324, 0.192], [9.516, 8.604, 3.91], [5.158, 2.35, 4.81], [9.172, 8.852, 1.062]], "Sc": [[3.548, 9.745, 2.324], [1.604, 10.454, 8.101], [7.507, 8.933, 2.847], [8.446, 7.265, 8.397]], "Si": [[6.656, 8.167, 6.109], [9.693, 2.586, 10.768], [3.187, 6.041, 8.359], [9.782, 7.323, 0.853], [10.16, 7.088, 3.882], [1.485, 3.568, 1.643], [8.797, 1.296, 5.129], [1.982, 3.396, 4.618], [7.528, 10.586, 7.457], [3.98, 1.197, 4.925], [6.034, 5.374, 7.518], [3.942, 1.716, 0.691], [5.308, 6.837, 1.978], [4.654, 10.072, 7.324], [4.616, 3.708, 9.419]], "Ta": [[0.302, 6.072, 6.482], [10.774, 2.891, 7.425], [7.336, 5.104, 10.776], [5.206, 4.476, 4.333], [2.299, 6.8, 0.546], [9.289, 10.159, 10.142], [0.44, 9.625, 4.628], [6.217, 1.619, 3.16]]}}, "run_times": ["a learned potential's quench at 7 K/ps in LAMMPS, 4 melts to a run, 4 runs (396 to 402 atoms): 3,865 to 4,631 s each on 4 vCPUs (AMD EPYC).", "a learned potential's quench of 6 small cells in LAMMPS (83 atoms): 273 s on 4 vCPUs (AMD EPYC).", "r²SCAN relaxation, 6 runs (83 atoms): 52 to 81 s each on 16 vCPUs (AMD EPYC).", "r²SCAN single point, 6 runs (83 atoms): 6 to 9 s each on 16 vCPUs (AMD EPYC).", "HSE06 single point, 6 runs (83 atoms): 16 to 29 s each on 16 vCPUs (AMD EPYC)."]}